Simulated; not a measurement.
{"material": "R-3 CrCl₃(0001) on P-3m1 CaMg₂Sb₂(0001)", "family": "junctions of semiconductors and insulators", "design": {"substrate": "CaMg2Sb2", "film": "CrCl3", "fit": 1}, "method": "One abrupt interface between two stoichiometric slabs in vacuum, at 0 K, with the film strained to the substrate. Indices are on the axes of each space group's standard setting. Each crystal was relaxed beforehand in r²SCAN+rVV10 in VASP. The learned potential PET-MAD ranked its faces and endings, and with D3 chose the arrangement, and but for magnetic metals and some other magnets set the film's thinning and inner displacements and each slab's far face, which DFT holds as they are. r²SCAN+rVV10 in our DFT code (PAW, 480 eV, dipole correction) relaxed up to 6 Å on each side of the interface, and the same atoms of each slab alone, for up to three pairs of endings. The values are those of the pair with the highest work of separation less the cost of its two cuts, which is the potential's less what the bare slabs gain in DFT. Band edges are those of the unstrained bulk crystals in HSE06, plus any spin–orbit shift from r²SCAN in VASP, lined up by the atoms' potentials in each slab's middle, and followed to the interface along any field there.", "check_against_measurements": {"summary": "The valence offsets were compared with published measurements on 103 pairs, whatever face was measured, and the conduction offsets on 40, many of them derived from measured gaps. They were 0.91 and 0.93 eV off (root mean square). Half of the valence offsets were within 0.38 eV, but 19 missed by over 1 eV, and the worst by 3.9 eV. Sorted afterwards, those with a face that is said to be made neutral by a partly filled plane, or with a warning of a field, did no better than predicting no change, and those with a gap of over 6 eV were about 1.2 eV off. The work and the dipole are unchecked. About a fifth of the library was added after this comparison: most of its magnets, ordered alloys and semimetals, every crystal of over 24 atoms, and those with Pr, Nd or a noble gas.", "properties": {"valence offset": {"bar": "missed, with a mean error in a change of 0.92 eV, against a bar of 0.35 and 1.76 for predicting no change", "least_change_taken_as_resolved": "0.95 eV"}, "conduction offset": {"bar": "missed, with a mean error in a change of 0.70 eV, against a bar of 0.35 and 1.42 for predicting no change", "least_change_taken_as_resolved": "0.95 eV"}}}, "known_limit": "Our DFT code often warns that a k-mesh, which is shifted off Γ, lacks the crystal's symmetry. For 107 bulk crystals with that warning, the HSE06 gaps were within 0.1 eV of VASP's. Its effect on the slabs is untested.", "warnings": ["HSE06 can miss a magnet's gap by over 1 eV. It makes those of iron(III)'s and chromium(III)'s oxides too wide, and those of manganese(II)'s compounds too narrow.", "Nothing tests how far the two crystals would react in time, or whether this interface could be grown. Other faces, endings or oxygen contents can give very different values."], "caution": "Some of these results are doubtful; see the notes after them.", "substrate": {"formula": "CaMg2Sb2", "space_group": "P-3m1", "lattice_lengths_A": [4.652, 4.652, 7.538], "face": "(0001)", "cells_in_the_ending": 1, "outer_planes_before_relaxing": "Mg, Sb at 0.9 Å, Ca at 2.8 Å", "on_the_relaxed_bare_face": "each element's outermost atom lies at a depth of 0.0 Å for Mg, 0.6 Å for Sb and 2.6 Å for Ca", "hse06_gap_eV": 1.17, "r2scan_rvv10_gap_without_spin_orbit_coupling_eV": 1.15, "spin_orbit_coupling_included": true, "bare_ionisation_energy_eV": 3.88, "bare_electron_affinity_eV": 2.7}, "film": {"formula": "CrCl3", "space_group": "R-3", "lattice_lengths_A": [5.952, 5.952, 17.203], "face": "(0001)", "cells_in_the_ending": 1, "outer_planes_before_relaxing": "Cl₃, Cr₂ at 1.3 Å, Cl₃ at 2.7 Å", "on_the_relaxed_bare_face": "each element's outermost atom lies at a depth of 0.0 Å for Cl and 1.3 Å for Cr", "note": "The lattice lengths are the unstrained crystal's, and the bare levels the strained film's.", "hse06_gap_eV": 3.91, "r2scan_rvv10_gap_without_spin_orbit_coupling_eV": 2.43, "spin_orbit_coupling_included": false, "bare_ionisation_energy_eV": 8.41, "bare_electron_affinity_eV": 4.49}, "fit": "4 cells of CrCl₃(0001) on 7 of CaMg₂Sb₂(0001), with [11-20] along [5-4-10], in 131.2 Å² and 233 atoms; the film is strained by +3.4% and +3.4% in the plane and −3.7% along its normal", "values": {"valence_offset_eV": -3.07, "conduction_offset_eV": -0.33, "work_of_separation_J_per_m2": 0.38, "shortest_distance_across_A": 2.52, "interface_dipole_eV": 1.46, "alignment": "staggered (type II), with the lower conduction edge in CrCl₃ and the higher valence edge in CaMg₂Sb₂"}, "standard_errors": {}, "definitions": {"valence_offset_eV": "The film's valence edge less the substrate's.", "conduction_offset_eV": "The film's conduction edge less the substrate's.", "work_of_separation_J_per_m2": "The energy to part the interface into two relaxed slabs, with the film still strained.", "shortest_distance_across_A": "The shortest distance between an atom of the substrate and one of the film.", "interface_dipole_eV": "How far joining raises the film's levels against the substrate's, from where a common vacuum level puts them."}, "search": ["the learned potential PET-MAD, with D3's dispersion, relaxed 32 placings, and has a work of separation of 0.30 J/m² for this one", "CaMg₂Sb₂ ends, before relaxing and in one cell of its face, in Mg, Sb at 0.9 Å, Ca at 2.8 Å", "CrCl₃ ends, before relaxing and in one cell of its face, in Cl₃, Cr₂ at 1.3 Å, Cl₃ at 2.7 Å", "the potential has no spin, and was given Al in place of Cr", "in the search, magnetic CrCl₃ kept its bulk's structure throughout"], "other_endings": [], "bonding": "shortest distance across 2.52 Å (Cl–Mg, the film's atom first); contacts within 1.17 times their covalent radii and 0.7 Å of both atoms' shortest: Cl–Mg 2.3 per nm² at 2.52–2.54 Å", "magnetism": ["bulk CrCl₃ is ferromagnetic, with 3.0 µB on Cr and 3.0 µB for each formula unit, which came lowest from 8 collinear starts in VASP's r²SCAN before it was relaxed, though another nearly ties with it; longer and non-collinear orders weren't tried, and the real crystal's may differ", "in our DFT code's spheres, which differ from VASP's, its magnetic atoms nearest the interface have 2.7 to 3.1 µB on Cr, against 2.7 µB on Cr at the bare face; inside the slab they have 2.7 µB on Cr", "with spins started as in the bulk, the joined cell has 97.4 µB, and its parts 96.0"], "moments_of_the_structures_atoms_bohr_magnetons": [-0.0, -0.0, -0.0, -0.0, -0.0, -0.0, -0.0, -0.0, -0.0, -0.0, -0.0, -0.0, -0.0, -0.01, 0.0, -0.0, -0.0, -0.0, -0.0, -0.0, -0.0, -0.0, -0.0, -0.0, -0.0, -0.0, -0.0, -0.0, -0.02, 0.0, -0.0, -0.0, -0.0, -0.0, -0.0, -0.0, -0.0, -0.0, -0.0, -0.0, -0.0, -0.0, -0.0, -0.01, 0.0, -0.0, -0.0, -0.0, -0.0, -0.0, -0.0, -0.0, -0.0, -0.0, -0.0, -0.0, -0.0, -0.0, -0.01, 0.0, -0.0, -0.0, -0.0, -0.0, -0.0, -0.0, -0.0, -0.0, -0.0, -0.0, -0.0, -0.0, -0.0, -0.01, 0.0, -0.0, -0.0, -0.0, -0.0, -0.0, -0.0, -0.0, -0.0, -0.0, -0.0, -0.0, -0.0, -0.0, -0.02, 0.0, -0.0, -0.0, -0.0, -0.0, -0.0, -0.0, -0.0, -0.0, -0.0, -0.0, -0.0, -0.0, -0.0, -0.02, 0.0, -0.02, -0.02, -0.02, 2.74, 2.74, -0.02, -0.02, -0.02, -0.02, -0.02, -0.02, 2.74, 2.74, -0.02, -0.02, -0.02, -0.02, -0.02, -0.02, 2.74, 2.74, -0.02, -0.02, -0.02, -0.01, -0.01, -0.01, 2.77, 2.78, -0.02, -0.02, -0.02, -0.02, -0.02, -0.02, 2.74, 2.74, -0.02, -0.02, -0.02, -0.02, -0.02, -0.02, 2.74, 2.74, -0.02, -0.02, -0.02, -0.02, -0.02, -0.02, 2.74, 2.74, -0.02, -0.02, -0.02, -0.01, 0.0, -0.02, 3.1, 2.79, -0.01, -0.02, -0.01, -0.02, -0.02, -0.02, 2.74, 2.74, -0.02, -0.02, -0.02, -0.02, -0.02, -0.02, 2.74, 2.74, -0.02, -0.02, -0.02, -0.02, -0.02, -0.02, 2.74, 2.74, -0.02, -0.02, -0.02, -0.0, -0.02, -0.01, 3.05, 2.7, -0.02, -0.01, -0.01, -0.02, -0.02, -0.02, 2.74, 2.74, -0.02, -0.02, -0.02, -0.02, -0.02, -0.02, 2.74, 2.74, -0.02, -0.02, -0.02, -0.02, -0.02, -0.02, 2.74, 2.74, -0.02, -0.02, -0.02, -0.02, -0.01, -0.0, 3.07, 2.77, -0.01, -0.01, -0.02], "structure": {"cell_A": [[-2.326, 12.086, 0.0], [-9.304, -8.057, 0.0], [0.0, 0.0, 56.0]], "symbols": "Mg Sb Ca Sb Mg Mg Sb Ca Sb Mg Mg Sb Ca Sb Mg Mg Sb Ca Sb Mg Mg Sb Ca Sb Mg Mg Sb Ca Sb Mg Mg Sb Ca Sb Mg Mg Sb Ca Sb Mg Mg Sb Ca Sb Mg Mg Sb Ca Sb Mg Mg Sb Ca Sb Mg Mg Sb Ca Sb Mg Mg Sb Ca Sb Mg Mg Sb Ca Sb Mg Mg Sb Ca Sb Mg Mg Sb Ca Sb Mg Mg Sb Ca Sb Mg Mg Sb Ca Sb Mg Mg Sb Ca Sb Mg Mg Sb Ca Sb Mg Mg Sb Ca Sb Mg Cl Cl Cl Cr Cr Cl Cl Cl Cl Cl Cl Cr Cr Cl Cl Cl Cl Cl Cl Cr Cr Cl Cl Cl Cl Cl Cl Cr Cr Cl Cl Cl Cl Cl Cl Cr Cr Cl Cl Cl Cl Cl Cl Cr Cr Cl Cl Cl Cl Cl Cl Cr Cr Cl Cl Cl Cl Cl Cl Cr Cr Cl Cl Cl Cl Cl Cl Cr Cr Cl Cl Cl Cl Cl Cl Cr Cr Cl Cl Cl Cl Cl Cl Cr Cr Cl Cl Cl Cl Cl Cl Cr Cr Cl Cl Cl Cl Cl Cl Cr Cr Cl Cl Cl Cl Cl Cl Cr Cr Cl Cl Cl Cl Cl Cl Cr Cr Cl Cl Cl Cl Cl Cl Cr Cr Cl Cl Cl", "substrate_atoms": 105, "positions_from_the_learned_potential_A": [[-4.65, -2.68, 6.79], [-6.98, -1.34, 7.39], [-6.97, -4.03, 9.34], [-4.65, -2.69, 11.17], [-6.98, -1.34, 12.1], [-4.65, -2.69, 14.08], [-6.98, -1.34, 15.0], [-6.98, -4.03, 16.86], [-4.65, -2.69, 18.71], [-6.98, -1.34, 19.64], [-4.65, -2.69, 21.61], [-6.98, -1.34, 22.51], [-6.98, -4.02, 24.38], [-4.66, -2.66, 26.26], [-6.98, -1.31, 27.01], [-6.98, 1.35, 6.79], [-9.3, 2.69, 7.39], [-9.3, 0.0, 9.34], [-6.98, 1.34, 11.17], [-9.3, 2.69, 12.1], [-6.98, 1.34, 14.08], [-9.3, 2.69, 15.0], [-9.3, -0.0, 16.86], [-6.98, 1.34, 18.71], [-9.3, 2.69, 19.64], [-6.98, 1.34, 21.61], [-9.31, 2.68, 22.52], [-9.3, -0.0, 24.38], [-7.0, 1.35, 26.26], [-9.33, 2.67, 27.02], [-2.33, 1.35, 6.79], [-4.65, 2.69, 7.39], [-4.65, 0.0, 9.34], [-2.33, 1.34, 11.17], [-4.65, 2.69, 12.1], [-2.33, 1.34, 14.08], [-4.65, 2.69, 15.0], [-4.65, -0.0, 16.86], [-2.33, 1.34, 18.71], [-4.65, 2.69, 19.64], [-2.33, 1.34, 21.61], [-4.65, 2.68, 22.52], [-4.66, -0.0, 24.37], [-2.33, 1.34, 26.26], [-4.67, 2.67, 26.92], [-4.65, 5.38, 6.79], [-6.98, 6.72, 7.39], [-6.97, 4.03, 9.34], [-4.65, 5.37, 11.17], [-6.98, 6.71, 12.1], [-4.65, 5.37, 14.08], [-6.98, 6.71, 15.0], [-6.98, 4.03, 16.86], [-4.65, 5.37, 18.71], [-6.98, 6.71, 19.64], [-4.65, 5.37, 21.61], [-6.98, 6.71, 22.53], [-6.98, 4.01, 24.38], [-4.63, 5.36, 26.27], [-6.98, 6.71, 26.83], [-9.31, 5.38, 6.79], [-9.3, -5.37, 7.39], [-11.63, 4.03, 9.34], [-9.3, 5.37, 11.17], [-9.3, -5.37, 12.1], [-9.3, 5.37, 14.08], [-9.3, -5.37, 15.0], [0.0, 0.0, 16.86], [-9.3, 5.37, 18.71], [-9.3, -5.37, 19.64], [-9.3, 5.37, 21.61], [-9.3, -5.37, 22.52], [-11.62, 4.02, 24.37], [-9.33, 5.35, 26.27], [-9.31, -5.36, 26.93], [-9.31, -2.68, 6.79], [-2.33, 6.72, 7.39], [-2.32, 4.03, 9.34], [-9.3, -2.69, 11.17], [-2.33, 6.71, 12.1], [-9.3, -2.69, 14.08], [-2.33, 6.71, 15.0], [-2.33, 4.03, 16.86], [-9.3, -2.69, 18.71], [-2.33, 6.71, 19.64], [-9.3, -2.69, 21.61], [-2.33, 6.71, 22.52], [-2.32, 4.04, 24.37], [-9.28, -2.68, 26.26], [-2.29, 6.69, 27.01], [-2.33, 9.4, 6.79], [-2.33, -1.34, 7.39], [-4.65, 8.06, 9.34], [-2.33, 9.4, 11.17], [-2.33, -1.34, 12.1], [-2.33, 9.4, 14.08], [-2.33, -1.34, 15.0], [-4.65, 8.06, 16.86], [-2.33, 9.4, 18.71], [-2.33, -1.34, 19.64], [-2.33, 9.4, 21.61], [-2.33, -1.34, 22.52], [-4.63, 8.06, 24.38], [-2.32, 9.38, 26.26], [-2.31, -1.35, 26.92], [-6.39, -4.61, 49.21], [-5.29, 7.95, 49.21], [-6.59, 4.74, 49.21], [-6.86, 6.72, 47.93], [-6.86, -2.68, 47.92], [-5.01, -3.43, 46.64], [-4.95, 6.16, 46.64], [-8.3, 5.34, 46.64], [-5.23, 8.14, 43.69], [-5.29, -1.45, 43.69], [-1.94, -0.63, 43.69], [-3.38, 7.39, 42.41], [-3.38, -2.01, 42.4], [-3.85, 9.33, 41.12], [-4.95, -3.24, 41.12], [-3.65, -0.03, 41.12], [-6.39, 4.79, 38.17], [-6.45, -4.81, 38.17], [-5.42, 8.1, 38.17], [-3.38, -2.01, 36.89], [-6.86, 6.72, 36.88], [-3.85, -0.07, 35.6], [-3.79, 9.52, 35.6], [-4.82, -3.38, 35.6], [-6.39, -4.61, 32.65], [-5.29, 7.95, 32.65], [-6.59, 4.74, 32.65], [-6.86, 6.72, 31.37], [-6.86, -2.68, 31.36], [-5.01, -3.43, 30.08], [-4.95, 6.16, 30.08], [-8.3, 5.34, 30.08], [-7.55, 1.43, 49.21], [-4.13, 1.91, 49.21], [-5.42, -1.3, 49.21], [-5.7, 0.68, 47.93], [-8.03, 3.37, 47.92], [-6.17, 2.62, 46.64], [-3.79, 0.12, 46.64], [-7.14, -0.7, 46.64], [-4.07, 2.1, 43.69], [-6.45, 4.6, 43.69], [-3.1, 5.41, 43.69], [-2.21, 1.35, 42.41], [-4.54, 4.04, 42.4], [-2.69, 3.29, 41.12], [-6.11, 2.81, 41.12], [-4.82, 6.02, 41.12], [-5.23, -1.26, 38.17], [-7.61, 1.24, 38.17], [-4.26, 2.06, 38.17], [-4.54, 4.04, 36.89], [-5.7, 0.68, 36.88], [-5.01, 5.97, 35.6], [-2.63, 3.48, 35.6], [-5.98, 2.66, 35.6], [-7.55, 1.43, 32.65], [-4.13, 1.91, 32.65], [-5.42, -1.3, 32.65], [-5.7, 0.68, 31.37], [-8.03, 3.37, 31.36], [-6.17, 2.62, 30.08], [-3.79, 0.12, 30.08], [-7.14, -0.7, 30.08], [-1.74, -0.58, 49.21], [-9.94, 3.92, 49.21], [-1.94, 8.77, 49.21], [-2.21, 10.75, 47.93], [-2.21, 1.35, 47.92], [-0.36, 0.6, 46.64], [-9.6, 2.14, 46.64], [-3.65, 9.37, 46.64], [-9.88, 4.12, 43.69], [-0.64, 2.58, 43.69], [-6.59, -4.66, 43.69], [-8.03, 3.37, 42.41], [-8.03, -6.03, 42.4], [-8.5, 5.3, 41.12], [-0.3, 0.79, 41.12], [-8.3, -4.06, 41.12], [-1.74, 8.82, 38.17], [-1.8, -0.78, 38.17], [-10.08, 4.07, 38.17], [-8.03, -6.03, 36.89], [-2.21, 10.75, 36.88], [-8.5, -4.1, 35.6], [-8.44, 5.49, 35.6], [-0.16, 0.64, 35.6], [-1.74, -0.58, 32.65], [-9.94, 3.92, 32.65], [-1.94, 8.77, 32.65], [-2.21, 10.75, 31.37], [-2.21, 1.35, 31.36], [-0.36, 0.6, 30.08], [-9.6, 2.14, 30.08], [-3.65, 9.37, 30.08], [-2.9, 5.46, 49.21], [-8.78, -2.12, 49.21], [-0.77, 2.73, 49.21], [-1.05, 4.71, 47.93], [-3.38, 7.39, 47.92], [-1.52, 6.64, 46.64], [-8.44, -3.91, 46.64], [-2.49, 3.33, 46.64], [-8.72, -1.93, 43.69], [-1.8, 8.62, 43.69], [-7.75, 1.39, 43.69], [-6.86, -2.68, 42.41], [-9.19, 0.01, 42.4], [-7.34, -0.74, 41.12], [-1.46, 6.84, 41.12], [-9.47, 1.99, 41.12], [-0.58, 2.77, 38.17], [-2.96, 5.27, 38.17], [-8.91, -1.97, 38.17], [-9.19, 0.01, 36.89], [-1.05, 4.71, 36.88], [-9.66, 1.94, 35.6], [-7.28, -0.55, 35.6], [-1.33, 6.69, 35.6], [-2.9, 5.46, 32.65], [-8.78, -2.12, 32.65], [-0.77, 2.73, 32.65], [-1.05, 4.71, 31.37], [-3.38, 7.39, 31.36], [-1.52, 6.64, 30.08], [-8.44, -3.91, 30.08], [-2.49, 3.33, 30.08]], "relaxed_positions_A": [[-4.65, -2.68, 6.79], [-6.98, -1.34, 7.39], [-6.97, -4.03, 9.34], [-4.65, -2.69, 11.17], [-6.98, -1.34, 12.1], [-4.65, -2.69, 14.08], [-6.98, -1.34, 15.0], [-6.98, -4.03, 16.86], [-4.65, -2.69, 18.71], [-6.98, -1.34, 19.64], [-4.65, -2.69, 21.61], [-6.98, -1.34, 22.53], [-6.98, -4.01, 24.45], [-4.66, -2.65, 26.3], [-6.99, -1.29, 27.28], [-6.98, 1.35, 6.79], [-9.3, 2.69, 7.39], [-9.3, 0.0, 9.34], [-6.98, 1.34, 11.17], [-9.3, 2.69, 12.1], [-6.98, 1.34, 14.08], [-9.3, 2.69, 15.0], [-9.3, 0.0, 16.86], [-6.98, 1.34, 18.71], [-9.3, 2.69, 19.64], [-6.98, 1.34, 21.61], [-9.31, 2.69, 22.53], [-9.31, 0.0, 24.44], [-7.0, 1.35, 26.25], [-9.33, 2.67, 27.28], [-2.33, 1.35, 6.79], [-4.65, 2.69, 7.39], [-4.65, 0.0, 9.34], [-2.33, 1.34, 11.17], [-4.65, 2.69, 12.1], [-2.33, 1.34, 14.08], [-4.65, 2.69, 15.0], [-4.65, 0.0, 16.86], [-2.33, 1.34, 18.71], [-4.65, 2.69, 19.64], [-2.33, 1.34, 21.61], [-4.65, 2.69, 22.53], [-4.67, 0.01, 24.44], [-2.33, 1.35, 26.28], [-4.7, 2.69, 27.18], [-4.65, 5.38, 6.79], [-6.98, 6.72, 7.39], [-6.97, 4.03, 9.34], [-4.65, 5.37, 11.17], [-6.98, 6.71, 12.1], [-4.65, 5.37, 14.08], [-6.98, 6.71, 15.0], [-6.98, 4.03, 16.86], [-4.65, 5.37, 18.71], [-6.98, 6.71, 19.64], [-4.65, 5.37, 21.61], [-6.98, 6.72, 22.54], [-6.99, 4.03, 24.45], [-4.63, 5.37, 26.32], [-6.99, 6.73, 27.08], [-9.31, 5.38, 6.79], [-9.3, -5.37, 7.39], [-11.63, 4.03, 9.34], [-9.3, 5.37, 11.17], [-9.3, -5.37, 12.1], [-9.3, 5.37, 14.08], [-9.3, -5.37, 15.0], [0.0, 0.0, 16.86], [-9.3, 5.37, 18.71], [-9.3, -5.37, 19.64], [-9.3, 5.37, 21.61], [-9.3, -5.37, 22.53], [-11.63, 4.02, 24.45], [-9.33, 5.36, 26.31], [-9.32, -5.33, 27.16], [-9.31, -2.68, 6.79], [-2.33, 6.72, 7.39], [-2.32, 4.03, 9.34], [-9.3, -2.69, 11.17], [-2.33, 6.71, 12.1], [-9.3, -2.69, 14.08], [-2.33, 6.71, 15.0], [-2.33, 4.03, 16.86], [-9.3, -2.69, 18.71], [-2.33, 6.71, 19.64], [-9.3, -2.69, 21.61], [-2.33, 6.72, 22.53], [-2.32, 4.04, 24.45], [-9.29, -2.66, 26.26], [-2.29, 6.72, 27.29], [-2.33, 9.4, 6.79], [-2.33, -1.34, 7.39], [-4.65, 8.06, 9.34], [-2.33, 9.4, 11.17], [-2.33, -1.34, 12.1], [-2.33, 9.4, 14.08], [-2.33, -1.34, 15.0], [-4.65, 8.06, 16.86], [-2.33, 9.4, 18.71], [-2.33, -1.34, 19.64], [-2.33, 9.4, 21.61], [-2.33, -1.34, 22.53], [-4.64, 8.05, 24.46], [-2.32, 9.38, 26.27], [-2.31, -1.33, 27.15], [-6.39, -4.61, 49.23], [-5.29, 7.95, 49.23], [-6.59, 4.74, 49.23], [-6.86, 6.72, 47.95], [-6.86, -2.68, 47.95], [-5.01, -3.43, 46.67], [-4.95, 6.17, 46.67], [-8.3, 5.35, 46.67], [-5.23, 8.15, 43.71], [-5.29, -1.45, 43.71], [-1.94, -0.63, 43.71], [-3.38, 7.4, 42.43], [-3.38, -2.0, 42.43], [-3.85, 9.33, 41.15], [-4.95, -3.23, 41.15], [-3.65, -0.03, 41.15], [-6.39, 4.79, 38.19], [-6.45, -4.8, 38.19], [-5.42, 8.1, 38.19], [-3.38, -2.0, 36.91], [-6.86, 6.72, 36.91], [-3.85, -0.07, 35.63], [-3.79, 9.52, 35.63], [-4.82, -3.38, 35.63], [-6.38, -4.59, 32.65], [-5.27, 7.92, 32.66], [-6.62, 4.74, 32.65], [-6.87, 6.72, 31.39], [-6.88, -2.75, 31.26], [-5.03, -3.51, 30.0], [-5.01, 6.22, 30.01], [-8.23, 5.38, 29.99], [-7.55, 1.43, 49.23], [-4.13, 1.91, 49.23], [-5.42, -1.3, 49.23], [-5.7, 0.68, 47.95], [-8.03, 3.37, 47.95], [-6.17, 2.62, 46.67], [-3.79, 0.12, 46.67], [-7.14, -0.7, 46.67], [-4.07, 2.1, 43.71], [-6.45, 4.6, 43.71], [-3.1, 5.42, 43.71], [-2.21, 1.35, 42.43], [-4.54, 4.04, 42.43], [-2.69, 3.29, 41.15], [-6.11, 2.81, 41.15], [-4.82, 6.02, 41.15], [-5.23, -1.25, 38.19], [-7.61, 1.24, 38.19], [-4.26, 2.06, 38.19], [-4.54, 4.04, 36.91], [-5.7, 0.68, 36.91], [-5.01, 5.97, 35.63], [-2.63, 3.48, 35.63], [-5.98, 2.66, 35.63], [-7.53, 1.46, 32.5], [-4.05, 1.91, 32.63], [-5.53, -1.31, 32.52], [-5.66, 0.72, 31.27], [-7.97, 3.4, 31.25], [-6.09, 2.68, 29.92], [-3.77, 0.17, 29.94], [-7.15, -0.88, 29.76], [-1.74, -0.58, 49.23], [-9.94, 3.92, 49.23], [-1.94, 8.77, 49.23], [-2.21, 10.75, 47.95], [-2.21, 1.35, 47.95], [-0.36, 0.6, 46.67], [-9.6, 2.14, 46.67], [-3.65, 9.37, 46.67], [-9.88, 4.12, 43.71], [-0.64, 2.58, 43.71], [-6.59, -4.66, 43.71], [-8.03, 3.37, 42.43], [-8.03, -6.03, 42.43], [-8.5, 5.3, 41.15], [-0.3, 0.79, 41.15], [-8.3, -4.05, 41.15], [-1.74, 8.82, 38.19], [-1.8, -0.78, 38.19], [-10.08, 4.07, 38.19], [-8.03, -6.03, 36.91], [-2.21, 10.75, 36.91], [-8.5, -4.1, 35.63], [-8.44, 5.49, 35.63], [-0.16, 0.65, 35.63], [-1.76, -0.52, 32.63], [-9.89, 3.85, 32.52], [-1.96, 8.78, 32.51], [-2.27, 10.76, 31.27], [-2.21, 1.35, 31.32], [-0.43, 0.58, 29.93], [-9.48, 2.23, 29.77], [-3.75, 9.4, 29.96], [-2.9, 5.46, 49.23], [-8.78, -2.12, 49.23], [-0.77, 2.73, 49.23], [-1.05, 4.71, 47.95], [-3.38, 7.4, 47.95], [-1.52, 6.65, 46.67], [-8.44, -3.91, 46.67], [-2.49, 3.33, 46.67], [-8.72, -1.93, 43.71], [-1.8, 8.62, 43.71], [-7.75, 1.39, 43.71], [-6.86, -2.68, 42.43], [-9.19, 0.01, 42.43], [-7.34, -0.74, 41.15], [-1.46, 6.84, 41.15], [-9.47, 1.99, 41.15], [-0.58, 2.77, 38.19], [-2.96, 5.27, 38.19], [-8.91, -1.97, 38.19], [-9.19, 0.01, 36.91], [-1.05, 4.71, 36.91], [-9.66, 1.95, 35.63], [-7.28, -0.55, 35.63], [-1.33, 6.69, 35.63], [-2.86, 5.54, 32.53], [-8.77, -2.15, 32.51], [-0.81, 2.67, 32.62], [-1.04, 4.66, 31.27], [-3.43, 7.43, 31.27], [-1.69, 6.72, 29.76], [-8.43, -4.0, 29.94], [-2.44, 3.29, 29.93]], "largest_force_eV_per_A": 0.074}, "notes_on_the_results": {"warnings": ["The slab of CaMg₂Sb₂ carries a field, by which its levels are put 0.13 eV higher at the interface than in its middle. The values are less sure for that.", "The joined cell has next to no gap in r²SCAN, so the offsets depend on how the states there are filled.", "Real CrCl₃ is an antiferromagnet, whose ferromagnetic layers alternate in direction."]}, "run_times": ["structure search with the learned potential PET-MAD and D3 (233 atoms): 199 s on 16 vCPUs (AMD EPYC).", "r²SCAN+rVV10 potentials and edges of a bulk crystal in our DFT code, 2 runs (5 to 8 atoms): 6 to 11 s each on 16 vCPUs (AMD EPYC, Intel Xeon).", "HSE06 band edges of a bulk crystal in our DFT code, 2 runs (5 to 8 atoms): 7 to 15 s each on 16 vCPUs (AMD EPYC).", "r²SCAN+rVV10 relaxation of a slab in our DFT code (233 atoms): 3,924 s on 60 vCPUs (Intel Xeon).", "r²SCAN+rVV10 single point of a slab in our DFT code (233 atoms): 796 s on 60 vCPUs (Intel Xeon).", "r²SCAN+rVV10 relaxation of a slab in our DFT code, 2 runs (105 to 128 atoms): 68 to 286 s each on 16 vCPUs (AMD EPYC).", "r²SCAN+rVV10 single point of a slab in our DFT code, 2 runs (105 to 128 atoms): 65 to 110 s each on 16 vCPUs (AMD EPYC)."]}